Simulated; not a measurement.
{"material": "amorphous Mg₅₂Al₃₅Si₁₃ oxide", "family": "silicate, aluminate and oxynitride glasses", "design": {"Al": 35, "Mg": 52, "Sr": 0, "La": 0, "Y": 0, "Sc": 0, "Ta": 0, "Ti": 0, "nitrogen": 0}, "nominal_atomic_percent": {"Mg": 22.56, "Al": 15.18, "Si": 5.64, "O": 56.62}, "method": "One small cell of this glass, which a learned potential quenched from the melt. r²SCAN in the DFT code relaxed the atoms without spin, in a cell whose volume the potential had set, and HSE06 was run on the result. A gap lies between a cell's highest filled and lowest empty levels at Γ, so tail and defect states count. The formation energy is from the elements' crystals and O₂ and N₂ molecules, with no correction. The quench is many orders of magnitude faster than any real melt's, and the glass has no hydrogen or pores, so a deposited film may be denser or lighter. This composition may crystallise or unmix when it is really melted.", "check_against_measurements": "None of these values has been checked against measurements.", "atoms_in_the_cell": {"Al": 12, "Mg": 18, "O": 46, "Si": 5}, "shows_crystalline_order": false, "formation_energy_ev_per_atom": -2.975, "r2scan_gap_ev": 4.084, "hse06_gap_ev": 5.163, "relaxation": {"converged": true, "steps": 4, "energy_change_ev": -0.049, "largest_force_left_ev_per_angstrom": 0.055}, "structure_from_the_learned_potential": {"cubic_cell_side_angstrom": 9.874, "positions_angstrom": {"Al": [[2.06, 8.032, 0.828], [9.554, 8.629, 2.995], [0.803, 3.55, 9.725], [7.474, 6.844, 8.192], [4.035, 5.072, 4.916], [9.341, 6.224, 5.407], [1.543, 4.022, 6.429], [6.592, 4.97, 5.541], [6.662, 5.571, 1.288], [8.727, 3.851, 7.537], [9.177, 1.058, 8.858], [0.477, 7.997, 8.042]], "Mg": [[5.593, 4.409, 8.679], [3.858, 9.868, 6.793], [1.571, 3.517, 3.437], [3.942, 1.029, 1.159], [4.929, 7.386, 0.061], [4.646, 3.183, 2.981], [5.794, 2.267, 6.322], [6.478, 9.165, 1.816], [2.385, 1.035, 4.296], [4.522, 7.316, 3.178], [8.613, 1.271, 3.542], [1.863, 6.24, 2.833], [1.229, 1.07, 1.718], [6.954, 7.652, 4.822], [2.988, 6.335, 7.821], [9.653, 6.013, 0.43], [1.019, 1.129, 6.763], [3.505, 4.862, 0.935]], "O": [[0.844, 7.318, 6.34], [3.43, 7.918, 6.757], [4.538, 3.171, 7.629], [6.875, 5.695, 9.395], [1.78, 7.407, 9.066], [2.679, 7.441, 4.218], [2.849, 5.165, 6.188], [7.646, 6.51, 6.415], [5.728, 8.87, 3.829], [6.052, 7.175, 1.742], [5.599, 0.599, 7.517], [0.418, 5.327, 3.84], [2.465, 9.667, 1.021], [9.04, 7.187, 8.805], [5.246, 9.568, 0.247], [1.406, 4.692, 1.085], [4.37, 0.955, 5.067], [8.339, 5.301, 1.871], [0.598, 7.571, 1.814], [1.965, 9.626, 5.678], [1.592, 2.633, 5.36], [7.005, 3.982, 7.027], [1.905, 3.619, 8.203], [8.882, 7.617, 4.311], [3.227, 4.759, 3.379], [6.98, 1.252, 4.757], [3.318, 6.997, 1.541], [5.384, 1.268, 2.598], [5.296, 3.774, 4.938], [9.812, 4.775, 6.441], [9.36, 3.047, 3.063], [0.572, 0.269, 3.411], [6.304, 8.121, 8.409], [7.587, 0.529, 9.303], [0.19, 9.68, 8.011], [0.293, 1.896, 0.224], [4.2, 5.718, 9.123], [2.706, 2.089, 2.672], [9.274, 4.388, 9.118], [9.262, 2.187, 7.481], [7.942, 4.967, 4.438], [5.436, 4.362, 1.563], [8.211, 9.566, 2.388], [5.409, 6.262, 4.85], [2.744, 1.224, 7.811], [3.52, 2.708, 0.135]], "Si": [[2.229, 8.028, 5.654], [3.268, 2.605, 8.415], [8.935, 4.593, 3.214], [5.635, 0.624, 4.089], [6.224, 9.726, 8.782]]}}, "structure_relaxed_by_dft": {"cubic_cell_side_angstrom": 9.874, "positions_angstrom": {"Al": [[2.056, 8.035, 0.832], [9.543, 8.634, 2.991], [0.81, 3.552, 9.727], [7.48, 6.843, 8.205], [4.029, 5.069, 4.912], [9.35, 6.228, 5.405], [1.55, 4.013, 6.437], [6.592, 4.958, 5.539], [6.665, 5.565, 1.29], [8.737, 3.845, 7.536], [9.187, 1.062, 8.853], [0.486, 7.995, 8.059]], "Mg": [[5.592, 4.402, 8.671], [3.857, 0.004, 6.795], [1.572, 3.52, 3.439], [3.933, 1.039, 1.143], [4.935, 7.382, 0.055], [4.642, 3.18, 2.967], [5.771, 2.261, 6.313], [6.477, 9.167, 1.803], [2.367, 1.027, 4.298], [4.521, 7.315, 3.174], [8.591, 1.275, 3.519], [1.862, 6.242, 2.83], [1.23, 1.077, 1.718], [6.946, 7.672, 4.83], [2.993, 6.332, 7.822], [9.661, 6.008, 0.435], [1.039, 1.125, 6.786], [3.505, 4.865, 0.914]], "O": [[0.852, 7.314, 6.357], [3.441, 7.917, 6.759], [4.532, 3.17, 7.621], [6.876, 5.685, 9.393], [1.785, 7.387, 9.076], [2.667, 7.442, 4.228], [2.841, 5.168, 6.184], [7.639, 6.513, 6.42], [5.713, 8.877, 3.824], [6.053, 7.174, 1.732], [5.608, 0.593, 7.507], [0.424, 5.325, 3.84], [2.458, 9.671, 1.016], [9.038, 7.201, 8.82], [5.242, 9.563, 0.232], [1.414, 4.696, 1.08], [4.35, 0.963, 5.057], [8.342, 5.307, 1.879], [0.599, 7.568, 1.82], [1.967, 9.621, 5.688], [1.601, 2.632, 5.37], [7.015, 3.971, 7.022], [1.903, 3.617, 8.203], [8.879, 7.63, 4.326], [3.23, 4.763, 3.369], [6.955, 1.257, 4.748], [3.316, 6.995, 1.54], [5.371, 1.259, 2.592], [5.292, 3.773, 4.935], [9.821, 4.773, 6.441], [9.364, 3.051, 3.066], [0.559, 0.279, 3.407], [6.312, 8.118, 8.415], [7.597, 0.526, 9.296], [0.205, 9.676, 8.027], [0.308, 1.897, 0.212], [4.211, 5.721, 9.115], [2.703, 2.088, 2.685], [9.288, 4.392, 9.109], [9.271, 2.182, 7.467], [7.941, 4.963, 4.439], [5.428, 4.371, 1.567], [8.201, 9.564, 2.38], [5.407, 6.262, 4.863], [2.75, 1.211, 7.842], [3.525, 2.726, 0.136]], "Si": [[2.234, 8.027, 5.667], [3.266, 2.606, 8.423], [8.937, 4.595, 3.217], [5.612, 0.629, 4.084], [6.232, 9.724, 8.777]]}}, "run_times": ["a learned potential's quench at 7 K/ps in LAMMPS, 4 melts to a run, 4 runs (399 to 403 atoms): 3,732 to 5,650 s each on 4 vCPUs (AMD EPYC, Intel Xeon).", "a learned potential's quench of 6 small cells in LAMMPS (81 atoms): 307 s on 4 vCPUs (Intel Xeon).", "r²SCAN relaxation, 6 runs (78 to 81 atoms): 10 to 44 s each on 16 vCPUs (AMD EPYC, Intel Xeon).", "r²SCAN single point, 6 runs (78 to 81 atoms): 6 to 17 s each on 16 vCPUs (AMD EPYC, Intel Xeon).", "HSE06 single point, 6 runs (78 to 81 atoms): 13 to 25 s each on 16 vCPUs (AMD EPYC, Intel Xeon)."]}